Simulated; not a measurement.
{"property": "local vibrational modes of a defect", "host": "polar orthorhombic HfO₂", "formula": "HfO2", "defect": "Si on a site of Hf paired with an interstitial O", "symbol": "Si_Hf–O_i", "charge": "+1", "space_group_of_the_host": "Pca2_1", "series": ["Local modes of an interstitial O paired with another defect, in polar orthorhombic HfO₂", "Local modes of Si_Hf–O_i in polar orthorhombic HfO₂, by charge", "Local modes of Si_Hf–O_i(+1) across hosts"], "method": "Every value is calculated by DFT, and not measured, in the plane-wave PAW program VASP 6.6.1, and is in the meta-GGA r²SCAN unless it's under another method's name. The cell has 96 sites, on the lattice of r²SCAN in our DFT code, with one mean-value k-point, a cutoff of 500 eV and the PAW files Hf_sv_GW, O_GW_new and Si. Its charge has a uniform background, and its forces no correction for that. Each run began with a rough one in PBEsol, from neutral atoms, whose mismatch in charge can set off a BRMIX warning there. The form and spin that it starts from were the lowest at this charge in HSE06, in a search of many sites, shapes and spins in our DFT code, on an earlier build, in which this charge is stable for some Fermi levels. That leaves out states whose carrier spreads into the host's bands. Such a search misses a lower form in about 4% of cases. r²SCAN relaxed that start, and moved each light atom (O#1 and Si#2) by ±0.02 Å along three axes. The other force constants began as the perfect supercell's in r²SCAN, with guessed springs for new bonds. Those that a local mode needs were then calculated, by further moves along it, until at least 95% of it lay along calculated moves. That analysis is by our own code. To compare methods, the screened hybrid HSE06 and the GGAs PBEsol and RPBE were each set to relax the defect in that cell, and to move it there along the highest of those modes, up to three (only the highest of a degenerate set), allowing for a small change in their shape. All keep that one lattice. Each method's own would change its values. There is no dispersion term, spin–orbit coupling, temperature or zero-point expansion of the lattice.", "lab_check": "For modes of heavier atoms, r²SCAN passed a check against 45 measured lines in semiconductors, with none in an oxide. It found no mode for one. Its harmonic values of the rest were 2.0% off on average and 9% at worst, and its changes between defects in one host were 8% off, with the right sign in 269 of the 270 that were over 3%. HSE06 was about 2% off, and PBEsol and RPBE 3 to 4% too low. Over both H and heavier atoms, 45 isotope shifts were 4.6% off. Most of the measured lines were read in abstracts, reviews and tables, and no mode in a gap of the host's bands was among them.", "known_error": "In 95 defects in oxides, nitrides and other crystals with wide gaps, a cell of about twice this size changed local modes by 0.5% on average and 2.6% at most, but for one that relaxed otherwise. A 2×2×2 k-mesh changed those of about 120 defects by 0.2% on average and 3% at most. Harder PAW files at 950 eV changed 115 defects' modes by 0.5% on average and 7% at most. Moving every atom changed three defects' by at most 0.2%. A mode near a band's edge can count as local in one cell and not in another, and one can be missed if it's weakly localised, above all in a gap, or if it lies mostly on a displaced neighbour. Under 1,000 cm⁻¹ HSE06's values, which come from its forces, are now and then rough. ", "definitions": "A local mode here lies outside the perfect crystal's phonon bands (over 1% above their top, or in a gap and 2.5% clear of them), and has at least 30% of its kinetic energy on the light atoms and their neighbours. The defect's other atoms may have modes of their own, which are given apart, and only where they were calculated and lie over 2% above the bands. The point group is that of the atoms within about 3 Å of the defect, to 0.05 Å. Modes that it makes degenerate are given as one, at their mean, since the cell's shape and its k-points can split them, and can lower the point group too. Wavenumbers are harmonic unless they're called anharmonic, and are for each element's commonest isotope. Whether a mode shows in infrared absorption or Raman scattering isn't calculated. A light atom's force constants and own wavenumbers are with every other atom held, along its three principal axes, and aren't lines of a spectrum. Its quartiles are those of the wavenumbers among which its kinetic energy along that axis is shared once all atoms move. Inside the host's bands these are rough, since they rest mostly on the perfect crystal's force constants, and are no sharp lines. A small v is a vacancy.", "notes": ["In the search this charge was stable over less than 0.15 eV of Fermi levels in HSE06, so it may not occur in equilibrium."], "structure_in_r²SCAN": {"shape": "One O lies between the sites, with 1 O at 1.34 Å, 1 Si at 1.80 Å and 1 Hf at 2.87 Å. One Si lies 0.62 Å from a 7-fold site of Hf, with 6 O at 1.73 to 1.89 Å. Those two atoms are 1.80 Å apart.", "point_group": "C1", "atoms_Å": {"O#1": "0.000 0.000 0.000", "Si#2": "-1.046 0.855 1.192", "O#3": "0.154 -1.317 0.172", "O#4": "-2.039 1.913 2.136", "O#5": "-1.131 -0.285 2.551", "O#6": "0.379 1.700 1.843", "O#7": "-1.491 1.929 -0.225", "O#8": "-2.333 -0.238 0.341", "Hf#9": "-0.267 -2.180 -1.841"}, "largest_force_left_eV/Å": 0.006}, "electrons_in_r²SCAN": {"net_spin_μB": 1, "moments_in_the_atoms'_spheres_μB": {"O#1": 0.46, "O#3": 0.21, "O#8": 0.07}, "least_gap_within_one_spin_at_the_k_point_eV": 0.94, "energies_of_other_net_spins_above_it_unrelaxed_eV": {"3 μB": 5.06}}, "top_of_the_host's_phonon_bands_in_r²SCAN": "786 cm⁻¹, from the force constants of a perfect cell of 144 sites. Those lack the long-range field of the longest longitudinal optical waves, which may lie higher, or in a gap. Without that field a gap among the optical bands can also close, and a mode in it then isn't listed.", "local_modes": [{"r²SCAN_wavenumber_cm⁻¹": 1091, "degeneracy": 1, "lies": "39% above the host's phonon bands", "motion": "It mainly stretches O#3–O#1.", "shares_of_its_kinetic_energy": {"O#1": 0.5, "O#3": 0.48}, "moves_for_a_longest_of_1": {"O#1": "-0.14 0.99 -0.06", "O#3": "0.13 -0.96 0.12", "O#6": "-0.01 -0.04 -0.03"}, "changes_of_bonds_with_those_moves": {"O#1–O#3": 1.97, "O#1–Si#2": -0.51, "O#1–Hf#9": 0.71}, "isotopes_in_r²SCAN": [{"change": "¹⁸O in place of ¹⁶O at O#1", "wavenumber_cm⁻¹": 1060, "shift_cm⁻¹": -30.8}, {"change": "¹⁸O in place of ¹⁶O at O#3", "wavenumber_cm⁻¹": 1061, "shift_cm⁻¹": -29.2}], "by_method_cm⁻¹": {"r²SCAN": 1091, "HSE06": 1286, "PBEsol": 1058, "RPBE": 1033}, "methods'_range_as_%_of_their_mean": 22.7}], "light_atoms_in_r²SCAN": [{"atom": "O#1", "neighbours_Å": {"O#3": 1.337, "Si#2": 1.801, "Hf#9": 2.866}, "principal_axes": [{"axis": "0.16 -0.99 -0.01", "force_constant_eV/Å²": 39.7, "own_wavenumber_cm⁻¹": 821, "quartiles_cm⁻¹": [340, 1090, 1090]}, {"axis": "-0.51 -0.10 0.85", "force_constant_eV/Å²": 12.7, "own_wavenumber_cm⁻¹": 464, "quartiles_cm⁻¹": [330, 450, 540]}, {"axis": "0.84 0.13 0.52", "force_constant_eV/Å²": 6.32, "own_wavenumber_cm⁻¹": 328, "quartiles_cm⁻¹": [230, 280, 410]}]}, {"atom": "Si#2", "neighbours_Å": {"O#4": 1.731, "O#5": 1.776, "O#6": 1.78, "O#1": 1.801, "O#7": 1.833, "O#8": 1.891}, "principal_axes": [{"axis": "-0.59 0.49 0.64", "force_constant_eV/Å²": 35.8, "own_wavenumber_cm⁻¹": 590, "quartiles_cm⁻¹": [370, 610, 720]}, {"axis": "0.13 -0.73 0.67", "force_constant_eV/Å²": 23.4, "own_wavenumber_cm⁻¹": 477, "quartiles_cm⁻¹": [350, 460, 560]}, {"axis": "0.80 0.48 0.37", "force_constant_eV/Å²": 18.3, "own_wavenumber_cm⁻¹": 421, "quartiles_cm⁻¹": [280, 400, 490]}]}], "bonds_by_method_Å": {"O#1–O#3": {"r²SCAN": 1.337, "HSE06": 1.296, "PBEsol": 1.348, "RPBE": 1.361}, "mean from Si#2 to O#4, O#5 and O#6": {"r²SCAN": 1.762, "HSE06": 1.756, "PBEsol": 1.775, "RPBE": 1.777}}, "host_crystal": {"primitive_cell_Å": ["0.0000 5.0301 0.0000", "0.0000 0.0000 5.0588", "5.2461 0.0000 0.0000"], "supercell_matrices": {"96 sites": [[0, 0, 2], [1, 2, 0], [-2, 0, 1]]}}, "run_times": ["r²SCAN relaxation, force constants and local modes, in VASP, in the small cell (97 atoms): 9,607 s on 32 vCPUs (AMD EPYC).", "HSE06 relaxation and displacements, in VASP, in the small cell (97 atoms): 9,905 s on 32 vCPUs (AMD EPYC).", "PBEsol relaxation and displacements, in VASP, in the small cell (97 atoms): 1,053 s on 32 vCPUs (Intel Xeon).", "RPBE relaxation and displacements, in VASP, in the small cell (97 atoms): 1,578 s on 32 vCPUs (AMD EPYC).", "r²SCAN single point at another spin, in VASP, in the small cell (97 atoms): 422 s on 32 vCPUs (AMD EPYC)."]}